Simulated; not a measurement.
{"formula": "Mn5S8", "space_group": "C2/m", "property": "plasma frequency and Fermi velocity", "method": {"name": "r²SCAN", "program": "The DFT code and BoltzTraP2 26.3.1", "known_error": "In our tests on 28 metals, its plasma frequencies missed the measured ones by 13% in the median and were mostly too high, most of all in the magnets Fe and FeSn, at 1.7 and 2.6 times the measured."}, "notes": ["BoltzTraP2 interpolated the bands from 632 irreducible k-points. The sums over the Fermi surface are at 300 K, without spin–orbit coupling. The plasma frequency is Drude's, unscreened. All electrons are taken to have one mean free path λ, which isn't calculated. Correlations that make electrons heavier are left out.", "These are the figures of the magnetic order that is given, and can change much with that order.", "The remaining notes are on the crystal's structure and ground state.", "Without a U, r²SCAN can turn an insulating sulfide or selenide with moments into a metal, as r²SCAN did GaV₄S₈ in our tests, though most such metals had no gap in HSE06 either.", "r²SCAN can give a metal moments that are too large, or that the real one lacks, and can choose the wrong order.", "r²SCAN's large moments on Mn made several metals' volumes over 5% too large in our tests."], "caution": "The crystal's structure or ground state is in some doubt; see the notes after the results.", "values": {"plasma_frequency_eV": 2.08, "rms_fermi_velocity_1e5_m_per_s": 2.89, "resistivity_times_mean_free_path_1e-16_ohm_m2": 34.7, "lowest_plasma_frequency_eV": 1.64, "highest_plasma_frequency_eV": 2.48, "resistivity_times_mean_free_path_along_best_axis_1e-16_ohm_m2": 26.3, "resistivity_times_mean_free_path_along_worst_axis_1e-16_ohm_m2": 53.5, "spin_polarisation_of_current_percent": 100}, "structure": {"cell": {"a": 11.67, "b": 6.833, "c": 8.231, "beta": 133.47}, "sites": [["Mn", "2a", 0, 0, 0], ["Mn", "4h", 0, 0.2577, 0.5], ["Mn", "4i", 0.2613, 0, 0.008], ["S", "4i", 0.0192, 0, 0.3225], ["S", "4i", 0.4707, 0, 0.6709], ["S", "8j", 0.2155, 0.2463, 0.1658]], "relaxed_in": "r²SCAN", "starting_structure": "a guess, made by putting other elements into another crystal's structure, and relaxing or resizing it with learned potentials"}, "ground_state": {"method": "r²SCAN", "program": "dft", "energy_above_hull_meV_per_atom": 36, "magnetic_order": "ferrimagnetic", "kind_of_order_is_decided_in_this_method": false}, "notes_on_the_results": {"notes": ["The plasma frequency is 2.48 eV at 18° from the normal to the bc plane, 2.03 along b and 1.64 at 18° from c, with a root mean square of 2.08.", "The resistivity times λ is 26.3 × 10⁻¹⁶ Ω m² at 14° from the normal to the bc plane, 33.7 along b and 53.5 at 14° from c, with a harmonic mean of 34.7.", "The mean plasma frequency is 2.08 eV for the majority spin and 0.01 eV for the minority spin, which add in squares. In these sums the two spins have 0.36 and 0.00 states per eV and atom. With one relaxation time, the current's spin polarisation is 100%, in favour of the majority spin.", "The remaining notes are on the crystal's structure and ground state.", "The magnetic order is undecided, since the lowest states are too close to rank with confidence.", "Against the structure on which the magnetic orders were first compared, the lowest one's relaxation strains the crystal by up to 1.6% and shifts atoms by up to 0.07 Å."]}, "run_times": {"this_property": ["r²SCAN single point with band energies, 6 runs (13 atoms, 360 k-points, spin-polarised): from 30 s (bands at 100 k-points) to 57 s (bands at 320 k-points) on 16 vCPUs (AMD EPYC), summing to 4.7 min.", "BoltzTraP2, band interpolation and Boltzmann transport, 3 runs (13 atoms, 11 bands): from 3 s (100 irreducible k-points) to 5 s (632 irreducible k-points) on 4 vCPUs (AMD EPYC), summing to 12 s.", "Together these used 75 vCPU-minutes."]}}